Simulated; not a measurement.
{"formula": "Fr6PbF8", "space_group": "R-3", "property": "electric field gradients and quadrupole couplings", "method": {"name": "r²SCAN", "program": "dft", "known_error": "In our tests on 74 crystals, 83 quadrupole couplings of various elements lay typically 10% from the measured ones, and within 25% four times in five, though small ones can be far off."}, "notes": ["The gradients are for atoms at rest. Vzz is the tensor's principal value of largest size. A site's number counts its element's sites in the structure's order.", "Spin–orbit coupling is left out, which can move the gradients at and beside Pb. In our tests it moved some heavy elements' by next to nothing, and Bi's in Bi₂Se₃ by over half.", "We haven't compared a gradient at Fr and Pb with measurement, so the known error doesn't cover it.", "The remaining notes are on the crystal's structure and ground state.", "Nearly all the compounds of Fr from which the hull is built are copies of like elements' compounds, so a missing competing phase is likelier than usual.", "Without spin–orbit coupling, the gap in r²SCAN of a halide of Tl or Pb is typically about 10% too narrow."], "caution": "Some of these results are doubtful; see the notes after them.", "values": {"sites": {"Fr": {"Vzz_1e21_V_per_m2": -8.47, "asymmetry": 0.97}, "Pb": {"Vzz_1e21_V_per_m2": 0.98, "asymmetry": 0.0}, "F1": {"Vzz_1e21_V_per_m2": 0.23, "asymmetry": 0.0, "Vzz_axis": "along c"}, "F2": {"Vzz_1e21_V_per_m2": 2.71, "asymmetry": 0.32, "Vzz_axis": "towards a neighbouring Pb"}}}, "structure": {"cell": {"a": 8.722, "c": 18.442}, "sites": [["Fr", "18f", 0.0218, 0.4101, 0.9124], ["Pb", "3a", 0, 0, 0], ["F", "6c", 0, 0, 0.3378], ["F", "18f", 0.0109, 0.239, 0.0762]], "relaxed_in": "r²SCAN", "starting_structure": "a guess, made by putting other elements into another crystal's structure, with its cell estimated from like compounds, by learned potentials and a fit to DFT's volumes"}, "ground_state": {"method": "r²SCAN", "program": "dft", "energy_above_hull_meV_per_atom": 39, "magnetic_order": "none"}, "notes_on_the_results": {"notes": ["By Löwdin's projections, F1's p orbital along the axis of Vzz holds 1.95 electrons, and the two across it 1.95 each on average; F2's p orbital along the axis of Vzz holds 1.88 electrons, and the two across it 1.95 each on average. These counts move charge from anions to cations, so they compare only between sites with like neighbours, and to about 0.03 electron. In our tests an imbalance of under 0.2 electron followed the gradient poorly.", "Where the asymmetry is near 1, Vzz's sign and axis say little."]}, "run_times": {"this_property": ["r²SCAN single point with electric field gradients (15 atoms, 98 k-points): 15 s on 4 vCPUs (AMD EPYC).", "r²SCAN single point (15 atoms, 98 k-points): 77 s on 4 vCPUs (Intel Xeon).", "Together these used 6.1 vCPU-minutes."]}}